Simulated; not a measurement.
{"property": "how strain changes a hop's barrier", "host": "fcc Au", "formula": "Au", "defect": "Si on a site of Au paired with a vacancy of Au", "symbol": "Si_Au–v_Au", "method": "Plane-wave PAW DFT, in a supercell of 108 sites with 4×4×4 k-points, Methfessel–Paxton smearing of 0.2 eV and the defect's own symmetry, at 0 K and without vibrations, dispersion or spin–orbit coupling. The starts are the lowest form and the highest saddle of the lowest path for long-range travel that a search with elastic bands had found in r²SCAN, without strain and with an older build. That path keeps the vacancy within 4.2 Å of the guest. PBEsol relaxed the atoms to 0.005 eV/Å without strain, and to 0.01 at each strain of the series. The saddle, to twice those forces, came from a minimum-mode search on 2×2×2 k-points that tested its curvature and order once but not its ends, and was mostly followed by relaxations across that mode and our own Newton steps along it. r²SCAN and RPBE each moved the atoms again, without strain. Each method has its own lattice and elastic constants, and its cutoff's middle is 390 eV in PBEsol, 450 eV in r²SCAN and 390 eV in RPBE. Each relaxed cell was searched for lower electronic states of that symmetry. A strained one starts from the unstrained structure and magnetic order, so another form may come lower under strain. Dipoles come from the stress less the perfect supercell's, averaged over the defect's own symmetry.", "no_result": "In this supercell PBEsol's search didn't end on that hop's saddle, above its lowest form.", "run_times": ["PBEsol relaxation and search for lower states of the perfect supercell, in the DFT code (108 atoms): 73 s on 32 vCPUs (AMD EPYC).", "PBEsol relaxation and search for lower states, in the DFT code (107 atoms): 369 s on 32 vCPUs (Intel Xeon).", "PBEsol relaxations and searches for lower states under strain of the perfect supercell, in the DFT code, 7 runs (108 atoms): 198 to 505 s each on 32 vCPUs (AMD EPYC, Intel Xeon).", "PBEsol relaxations and searches for lower states under strain, in the DFT code, 3 runs (107 atoms): 820 to 1,882 s each on 32 vCPUs (AMD EPYC 9755, Intel Xeon).", "PBEsol saddle search, in the DFT code (107 atoms): 1,044 s on 32 vCPUs (Intel Xeon).", "PBEsol saddle search and search for lower states, in the DFT code (107 atoms): 382 s on 32 vCPUs (AMD EPYC).", "PBEsol saddle searches and searches for lower states under strain, in the DFT code, 3 runs (107 atoms): 788 to 3,319 s each on 32 vCPUs (AMD EPYC, AMD EPYC 9755).", "PBEsol saddle searches and searches for lower states under strain, in the DFT code, in which at least one calculation stopped for want of memory (107 atoms): 637 s on 32 vCPUs (AMD EPYC).", "r²SCAN relaxation and search for lower states of the perfect supercell, in the DFT code (108 atoms): 88 s on 32 vCPUs (AMD EPYC).", "r²SCAN relaxation and search for lower states, in the DFT code (107 atoms): 752 s on 32 vCPUs (AMD EPYC).", "r²SCAN saddle search and search for lower states, in the DFT code (107 atoms): 994 s on 32 vCPUs (AMD EPYC).", "RPBE relaxation and search for lower states of the perfect supercell, in the DFT code (108 atoms): 39 s on 32 vCPUs (AMD EPYC).", "RPBE relaxation and search for lower states, in the DFT code (107 atoms): 385 s on 32 vCPUs (AMD EPYC).", "RPBE saddle search and search for lower states, in the DFT code (107 atoms): 675 s on 32 vCPUs (Intel Xeon)."]}